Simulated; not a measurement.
{"series": "Single impacts of Ne at 25 eV on monoclinic HfO₂(-111), along the normal, aimed at point 1 of an evenly scattered sequence", "what_changes": "the surface's ending or coverage, and with it the atoms at the aim", "about": "These values are gathered from the members' own records, and the series may have further members that aren't given here. A pair of members is compared in the methods that have both. The methods disagree on it if two put it in opposite orders, each by more than any stated margin, and it's otherwise too close to tell if one is within that margin. Signs are counted likewise. A percentage is null where the mean size is within the margin. Agreement between methods doesn't show that they're right.", "quantities": [{"quantity": "the projectile's greatest depth beneath the top layer of Hf atoms, in Å", "methods_and_checks": ["Each value is from one trajectory of a neutral atom into a slab at rest, by Born–Oppenheimer dynamics in VASP in the functional that is named. It hasn't been checked against measurements. That layer's height is the one above which the slab at rest has about one such atom per 30 Å²."], "members": [{"member": "bare monoclinic HfO₂(-111)", "note": "Its highest Hf, which is bonded to 6 O, lies 0.3 Å above that layer, and its highest atom of any kind 1.2 Å.", "r²SCAN": 0.96}, {"member": "fluorinated monoclinic HfO₂(-111), with 18.3 F per nm²", "note": "Its highest Hf, which is bonded to 3 O and 5 F, lies 0.3 Å above that layer, and its highest atom of any kind 2.1 Å.", "r²SCAN": 2.1}]}, {"quantity": "the greatest kinetic energy of any of the slab's atoms, in eV", "methods_and_checks": ["Each value is from one trajectory of a neutral atom into a slab at rest, by Born–Oppenheimer dynamics in VASP in the functional that is named. It hasn't been checked against measurements."], "members": [{"member": "bare monoclinic HfO₂(-111)", "r²SCAN": 9.84}, {"member": "fluorinated monoclinic HfO₂(-111), with 18.3 F per nm²", "r²SCAN": 5.14}]}, {"quantity": "the potential energy at the step with the greatest force on the projectile, in eV", "methods_and_checks": ["Single points in VASP on structures from one r²SCAN trajectory for each member, counted from the slab at rest and the projectile far away. All the methods share those structures, and what an impact leaves is partly chance, so their agreement doesn't make a jump between members a trend. No such energy has been checked against a measurement."], "members": [{"member": "bare monoclinic HfO₂(-111)", "r²SCAN": 10.71, "r²SCAN+rVV10": 10.58, "PBEsol": 10.28, "RPBE": 11.39}, {"member": "fluorinated monoclinic HfO₂(-111), with 18.3 F per nm²", "r²SCAN": 5.6, "r²SCAN+rVV10": 5.5, "PBEsol": 5.42, "RPBE": 6.13}], "agreement": {"margin": 0.2, "all methods": {"on_each_member's_sign": {"agree": 2, "disagree": 0}, "on_each_pair's_order": {"agree": 1, "disagree": 0}}, "r²SCAN+rVV10 against r²SCAN": {"on_each_member's_sign": {"agree": 2, "disagree": 0}, "on_each_pair's_order": {"agree": 1, "disagree": 0}, "mean_difference": -0.115, "mean_absolute_difference_as_percent_of_the_mean_size": 1.4, "mean_absolute_difference_in_changes_between_members_as_percent_of_their_mean_size": 0.6}, "PBEsol against r²SCAN": {"on_each_member's_sign": {"agree": 2, "disagree": 0}, "on_each_pair's_order": {"agree": 1, "disagree": 0}, "mean_difference": -0.305, "mean_absolute_difference_as_percent_of_the_mean_size": 3.7, "mean_absolute_difference_in_changes_between_members_as_percent_of_their_mean_size": 4.9}, "RPBE against r²SCAN": {"on_each_member's_sign": {"agree": 2, "disagree": 0}, "on_each_pair's_order": {"agree": 1, "disagree": 0}, "mean_difference": 0.605, "mean_absolute_difference_as_percent_of_the_mean_size": 7.4, "mean_absolute_difference_in_changes_between_members_as_percent_of_their_mean_size": 2.9}}}, {"quantity": "the lasting energy of the relaxed slab and of all that left it, in eV", "methods_and_checks": ["Single points in VASP on structures from one r²SCAN trajectory for each member, counted from the slab at rest and the projectile far away. All the methods share those structures, and what an impact leaves is partly chance, so their agreement doesn't make a jump between members a trend. No such energy has been checked against a measurement. The periodic cells are small, which can change what leaves and the damage. Such cells were tested against much larger ones with Ar, on a learned potential. Where either cell lost an atom off its top, both lost as many in about 70%. The counts of broken bonds differed by 28% of their mean. Bonds are judged by distance."], "members": [{"member": "bare monoclinic HfO₂(-111)", "r²SCAN": 2.4, "r²SCAN+rVV10": 2.28, "PBEsol": 2.34, "RPBE": 2.88}, {"member": "fluorinated monoclinic HfO₂(-111), with 18.3 F per nm²", "r²SCAN": 2.74, "r²SCAN+rVV10": 2.65, "PBEsol": 2.72, "RPBE": 3.14}], "agreement": {"margin": 0.3, "all methods": {"on_each_member's_sign": {"agree": 2, "disagree": 0}, "on_each_pair's_order": {"agree": 0, "disagree": 0, "too_close_to_tell": 1}}, "r²SCAN+rVV10 against r²SCAN": {"on_each_member's_sign": {"agree": 2, "disagree": 0}, "on_each_pair's_order": {"agree": 1, "disagree": 0}, "mean_difference": -0.105, "mean_absolute_difference_as_percent_of_the_mean_size": 4.1, "mean_absolute_difference_in_changes_between_members_as_percent_of_their_mean_size": 8.8}, "PBEsol against r²SCAN": {"on_each_member's_sign": {"agree": 2, "disagree": 0}, "on_each_pair's_order": {"agree": 1, "disagree": 0}, "mean_difference": -0.04, "mean_absolute_difference_as_percent_of_the_mean_size": 1.6, "mean_absolute_difference_in_changes_between_members_as_percent_of_their_mean_size": 11.8}, "RPBE against r²SCAN": {"on_each_member's_sign": {"agree": 2, "disagree": 0}, "on_each_pair's_order": {"agree": 0, "disagree": 0, "too_close_to_tell": 1}, "mean_difference": 0.44, "mean_absolute_difference_as_percent_of_the_mean_size": 17.1, "mean_absolute_difference_in_changes_between_members_as_percent_of_their_mean_size": 23.5}}}]}